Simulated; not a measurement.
{"formula": "Bi3TiTaO9", "space_group": "P2_1", "property": "Bader charges", "method": {"name": "r²SCAN, with Bader's analysis of the density", "program": "our DFT code", "known_error": "In our tests on over 100 crystals, our DFT code's and VASP's mean charges of an element differed by 0.01 e in the median, and by about 0.3 e at most, in perchlorates, where our DFT code's match a calculation with all the electrons."}, "notes": ["Sites are numbered by element in the order of the structure's list, and are given only where an element's atoms differ by 0.05 e or more.", "A Bader charge is not an oxidation state: in a salt it's usually smaller, and in an alloy it also counts how the atoms share the space.", "Our own script averages the atoms' charges, and gives any maximum of the density on a bond between two like atoms of a non-metal or metalloid to those atoms.", "The values leave out spin–orbit coupling.", "The remaining notes are on the crystal's structure and ground state.", "With spin–orbit coupling a gap in r²SCAN is usually too narrow, so it needn't be nearer the real one than the gap without."], "values": {"mean_charges_e": {"Bi": 2.0, "Ti": 2.33, "Ta": 2.98, "O": -1.26}, "charges_of_unlike_sites_e": {"O1": -1.25, "O2": -1.28, "O3": -1.28, "O4": -1.23, "O5": -1.23, "O6": -1.32, "O7": -1.18, "O8": -1.27, "O9": -1.27}, "mean_basin_volumes_Å3": {"Bi": 17.8, "Ti": 7.1, "Ta": 9.2, "O": 12.9}}, "structure": {"cell": {"a": 5.39, "b": 5.445, "c": 12.974, "beta": 101.76}, "sites": [["Bi", "2a", 0.0257, 0, 0.1004], ["Bi", "2a", 0.2587, 0.0091, 0.501], ["Bi", "2a", 0.428, 0.9932, 0.8985], ["Ti", "2a", 0.3341, 0.5609, 0.6762], ["Ta", "2a", 0.1654, 0.5642, 0.3262], ["O", "2a", 0.0316, 0.5666, 0.1822], ["O", "2a", 0.0321, 0.7985, 0.631], ["O", "2a", 0.0965, 0.2993, 0.6324], ["O", "2a", 0.2395, 0.77, 0.9994], ["O", "2a", 0.2605, 0.2704, 0.9995], ["O", "2a", 0.3236, 0.6019, 0.4973], ["O", "2a", 0.3406, 0.5747, 0.8136], ["O", "2a", 0.3678, 0.8788, 0.3295], ["O", "2a", 0.4702, 0.3763, 0.3309]], "relaxed_in": "r²SCAN", "starting_structure": "a guess, made by putting other elements into another crystal's structure, and relaxing or resizing it with learned potentials"}, "ground_state": {"method": "r²SCAN", "program": "our DFT code", "energy_above_hull_meV_per_atom": 0, "magnetic_order": "none"}, "notes_on_the_results": {"notes": ["The remaining notes are on the crystal's structure and ground state.", "Without spin–orbit coupling, a wide gap in r²SCAN of an oxide of Bi is typically within about 10% of the measured edge of absorption."]}, "run_times": {"this_property": ["Our DFT code, r²SCAN single point with Bader charges (28 atoms, 112 k-points): 25 s on 16 vCPUs (AMD EPYC)."]}}